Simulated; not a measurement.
{"property": "how strain changes a point defect's energies", "host": "zinc-blende GaAs", "formula": "GaAs", "defect": "Te on a site of As paired with a vacancy of Ga", "symbol": "Te_As–v_Ga", "method": "Plane-wave PAW DFT, in a supercell of 256 sites with one k-point away from Γ, Gaussian smearing of 0.01 eV and no symmetry, at 0 K and without vibrations, dispersion or spin–orbit coupling. Each charge starts from its own lowest site, structure and spin, which a search of many sites, rebonded shapes and random moves had found in r²SCAN and HSE06, without strain and with an older build. Other low shapes or spins were tried again here, and any that came lower was taken. HSE06 relaxed the atoms to 0.005 eV/Å without strain, and to 0.01 at each strain of the series. DD-r²SCAN and r²SCAN each moved the atoms again, without strain. Each method has its own lattice and elastic constants, and its cutoff's middle is 390 eV in HSE06, 450 eV in DD-r²SCAN and 450 eV in r²SCAN. DD-r²SCAN is a dielectric-dependent global hybrid on r²SCAN, whose 8.6% of exact exchange is the inverse of r²SCAN's optical permittivity. G₀W₀ gives only the slope of the host's gap, on r²SCAN's orbitals and lattice and among 6×6×6 k-points, and warned that its gap or screening isn't converged. Each relaxed cell was searched for lower electronic states, with an open shell's net spin held. A strained one starts from the unstrained structure and magnetic order, so another form may come lower under strain. Dipoles come from the stress less the perfect supercell's, averaged over the defect's own symmetry. Charged formation energies have Kumagai and Oba's correction, with r²SCAN's static permittivity and its slope in the strain. Their dipoles take the band edge's own slope, in place of the program's estimated offset.", "known_error": "Against measurements, and as a share of their mean size, HSE06 missed the volumes of 12 dopants in Si, Ge, GaAs and diamond by 20% on average, the pressure shifts of 16 levels in Si, Ge, GaAs and InP by 19%, and the traceless dipoles of 6 defects in Si and diamond by 26%, with every clear sign right. Most of those levels' shifts are largely the band's own. No other host was checked, and so no oxide or nitride.", "definitions": "Strain and stress are positive in tension. The conventional cell's a lies along x and its b in the plane of x and y, and tensors are listed as xx, yy, zz, yz, xz and xy. The elastic dipole is minus the formation energy's slope in the strain, with the atoms' chemical potentials fixed. The relaxation volume is that energy's slope in the pressure, where 1 Å³ is 6.24 meV/GPa. It's the crystal's change of volume at a fixed number of sites. An atom's listed neighbours are only its nearest, and may leave out bonds that are over about a tenth longer. So these volumes and the series leave out the new site that a vacancy's atom may take elsewhere, which its formation volume and enthalpy would include. A charged defect's values depend on where its electrons go, and have the Fermi level tied to the valence band's top unless they name the conduction band. Where a strain splits either edge, dipoles and slopes take its mean, while the series takes the highest valence state and the lowest conduction one. Under biaxial strain the crystal is a film on the named plane with a free face, and under uniaxial stress a bar along the named direction with free sides, both by linear elasticity. Planes or directions that are alike in HSE06 are listed apart where another method tells them apart. They may be alike only by chance. Otherwise that method's state has less symmetry, or a slight distortion was averaged away in HSE06, and then which of them is singled out is arbitrary. Slopes are for the printed orientation under each equivalent plane or direction. The series takes at each sign the one that lowers the energy most, as if the defect could turn. Each charge is oriented and turned by itself, so the difference of two charges' printed slopes needn't be a level's.", "notes": ["At the charge 0: Another spin lay close in the search, so the spin is uncertain.", "At a biaxial strain of -2% in HSE06, the charge -1 may have changed its form, as an atom moved 0.30 Å and its spin moved."], "host_crystal": {"space_group": "F-43m", "a_b_c_Å": {"HSE06": [5.684, 5.684, 5.684], "DD-r²SCAN": [5.658, 5.658, 5.658], "r²SCAN": [5.668, 5.668, 5.668]}, "volume_per_atom_Å3": {"HSE06": 22.95, "DD-r²SCAN": 22.64, "r²SCAN": 22.76}, "bulk_modulus_GPa": {"HSE06": 72, "DD-r²SCAN": 75, "r²SCAN": 72}, "elastic_constants_in_HSE06_GPa": {"C11": 117, "C12": 50, "C44": 60}, "band_gap_eV": {"HSE06": 1.28, "DD-r²SCAN": 1.4, "r²SCAN": 0.96}, "gap_under_pressure_meV_per_GPa": {"HSE06": 117.0, "DD-r²SCAN": 113.9, "r²SCAN": 110.7, "G₀W₀": 123.9}, "dipole_to_add_per_unit_charge_for_the_conduction_band_in_HSE06_eV": [8.4, 8.4, 8.4, 0.0, 0.0, 0.0]}, "states": [{"charge": 0, "net_spin_μB": 2, "structure_in_HSE06": {"point_group_within_0.04_Å": "m", "in_words": "One Te has 3 Ga at 2.64 to 2.66 Å, and lies 0.26 Å from a site of As, which in the perfect crystal has 4 neighbours at a mean 2.46 Å. A site of Ga, which in the perfect crystal has 4 neighbours at a mean 2.46 Å, is empty, with 1 As at 2.20 Å, 1 Te at 2.21 Å and 2 As at 2.43 to 2.44 Å from its middle. The largest moments, in μB, are 0.48 on As, 0.47 on As and 0.16 on As.", "nearest_atoms_Å": ["Te -0.64 -0.64 -0.62", "As 1.94 1.94 -0.59", "As 2.07 -0.74 2.03", "As -0.74 2.07 2.03", "Ga -2.27 -2.27 0.66", "Ga -2.25 0.69 -2.27", "Ga 0.69 -2.25 -2.27"]}, "Bader_charges_and_volumes_in_HSE06": "Te -0.53 e and 38.0 Å³; the perfect host's As -0.82 e and 29.4 Å³; the perfect host's Ga +0.82 e and 16.5 Å³", "elastic_dipole_eV": {"HSE06": [-0.1, -0.1, -1.9, 0.8, 0.8, 1.8], "DD-r²SCAN": [-0.5, -0.5, -1.7, 1.3, 1.3, 1.9], "r²SCAN": [-1.5, -1.5, -1.5, 1.6, 1.6, 1.6]}, "relaxation_volume_Å3": {"HSE06": -1.6, "DD-r²SCAN": -2.0, "r²SCAN": -3.3}, "slopes_of_the_formation_energy": {"meV_per_%_of_biaxial_strain": {"(0 0 1)": {"HSE06": -14, "DD-r²SCAN": -4, "r²SCAN": 17}, "(0 1 0), (1 0 0)": {"HSE06": 19, "DD-r²SCAN": 18, "r²SCAN": 17}}, "meV_per_%_of_strain_under_uniaxial_stress": {"[1 1 0]": {"HSE06": -26, "DD-r²SCAN": -21, "r²SCAN": -8}, "[1 -1 0]": {"HSE06": 12, "DD-r²SCAN": 17, "r²SCAN": 25}, "[1 0 -1], [0 1 -1]": {"HSE06": 18, "DD-r²SCAN": 22, "r²SCAN": 25}, "[0 1 1], [1 0 1]": {"HSE06": 1, "DD-r²SCAN": -4, "r²SCAN": -8}}}}, {"charge": -1, "net_spin_μB": 1, "structure_in_HSE06": {"point_group_within_0.04_Å": "m", "in_words": "One Te has 3 Ga at 2.63 to 2.66 Å, and lies 0.25 Å from a site of As, which in the perfect crystal has 4 neighbours at a mean 2.46 Å. A site of Ga, which in the perfect crystal has 4 neighbours at a mean 2.46 Å, is empty, with 2 As at 2.20 Å, 1 Te at 2.21 Å and 1 As at 2.47 Å from its middle. The largest moments, in μB, are 0.51 on As.", "nearest_atoms_Å": ["Te -0.63 -0.65 -0.63", "As 1.94 1.90 -0.61", "As -0.61 1.90 1.94", "As 2.07 -0.76 2.07", "Ga -2.28 -2.24 0.68", "Ga 0.68 -2.24 -2.28", "Ga -2.25 0.70 -2.25"]}, "Bader_charges_and_volumes_in_HSE06": "Te -0.51 e and 37.3 Å³", "elastic_dipole_eV": {"HSE06": [-1.5, -2.2, -1.5, 1.4, -2.0, 1.4], "DD-r²SCAN": [-1.2, -1.9, -1.2, 1.6, -2.2, 1.6], "r²SCAN": [-1.6, -2.8, -1.6, 1.7, -1.9, 1.7]}, "relaxation_volume_Å3": {"HSE06": -3.8, "DD-r²SCAN": -3.1, "r²SCAN": -4.4}, "relaxation_volume_with_the_Fermi_level_at_the_conduction_band_Å3": {"HSE06": -22.6, "DD-r²SCAN": -21.3, "r²SCAN": -22.1}, "slopes_of_the_formation_energy": {"meV_per_%_of_biaxial_strain": {"(0 0 1), (1 0 0)": {"HSE06": 24, "DD-r²SCAN": 21, "r²SCAN": 30}, "(0 1 0)": {"HSE06": 12, "DD-r²SCAN": 7, "r²SCAN": 7}}, "meV_per_%_of_strain_under_uniaxial_stress": {"[1 1 0], [0 1 1]": {"HSE06": -3, "DD-r²SCAN": -5, "r²SCAN": -2}, "[1 -1 0], [0 1 -1]": {"HSE06": 26, "DD-r²SCAN": 26, "r²SCAN": 32}, "[1 0 -1]": {"HSE06": -15, "DD-r²SCAN": -18, "r²SCAN": -16}, "[1 0 1]": {"HSE06": 26, "DD-r²SCAN": 25, "r²SCAN": 23}}}}, {"charge": -2, "net_spin_μB": 0, "structure_in_HSE06": {"point_group_within_0.04_Å": "3m", "in_words": "One Te has 3 Ga at 2.64 Å, and lies 0.25 Å from a site of As, which in the perfect crystal has 4 neighbours at a mean 2.46 Å. A site of Ga, which in the perfect crystal has 4 neighbours at a mean 2.46 Å, is empty, with 3 As at 2.20 Å and 1 Te at 2.21 Å from its middle.", "nearest_atoms_Å": ["Te 0.64 0.64 -0.64", "As -1.91 0.63 1.91", "As -1.92 -1.91 -0.63", "As 0.63 -1.91 1.91", "Ga 2.25 -0.69 -2.25", "Ga -0.69 2.25 -2.25", "Ga 2.25 2.25 0.69"]}, "Bader_charges_and_volumes_in_HSE06": "Te -0.49 e and 36.5 Å³", "elastic_dipole_eV": {"HSE06": [-2.5, -2.5, -2.5, 0.5, 0.5, -0.5], "DD-r²SCAN": [-2.0, -2.0, -2.0, 0.6, 0.6, -0.6], "r²SCAN": [-2.2, -2.2, -2.2, 0.6, 0.6, -0.6]}, "relaxation_volume_Å3": {"HSE06": -5.5, "DD-r²SCAN": -4.3, "r²SCAN": -4.8}, "relaxation_volume_with_the_Fermi_level_at_the_conduction_band_Å3": {"HSE06": -43.0, "DD-r²SCAN": -40.8, "r²SCAN": -40.2}, "slopes_of_the_formation_energy": {"meV_per_%_of_biaxial_strain": {"(0 0 1), (0 1 0), (1 0 0)": {"HSE06": 29, "DD-r²SCAN": 23, "r²SCAN": 25}}, "meV_per_%_of_strain_under_uniaxial_stress": {"[1 1 0], [1 0 -1], [0 1 -1]": {"HSE06": 19, "DD-r²SCAN": 17, "r²SCAN": 18}, "[1 -1 0], [0 1 1], [1 0 1]": {"HSE06": 9, "DD-r²SCAN": 5, "r²SCAN": 7}}}}], "levels": [{"transition": "(0/-1)", "above_the_valence_band_eV": {"HSE06": 0.27, "DD-r²SCAN": 0.29, "r²SCAN": 0.15}, "growth_of_its_distance_from_the_valence_band_meV_per_GPa": {"HSE06": -14, "DD-r²SCAN": -7, "r²SCAN": -7}, "growth_of_its_distance_from_the_conduction_band_meV_per_GPa": {"HSE06": 131, "DD-r²SCAN": 121, "r²SCAN": 118}}, {"transition": "(-1/-2)", "above_the_valence_band_eV": {"HSE06": 0.5, "DD-r²SCAN": 0.52, "r²SCAN": 0.35}, "growth_of_its_distance_from_the_valence_band_meV_per_GPa": {"HSE06": -11, "DD-r²SCAN": -7, "r²SCAN": -2}, "growth_of_its_distance_from_the_conduction_band_meV_per_GPa": {"HSE06": 128, "DD-r²SCAN": 121, "r²SCAN": 113}}], "agreement_of_the_methods": "Each of the defect's volumes and slopes has 3 methods. Of the 23 that aren't close to zero, they differ on the sign of 2 (the biaxial slope for the charge 0 on (0 0 1) and the uniaxial slope for the charge 0 on [0 1 1]), and their range is a median 29% of the largest size. They agree on the order of the charges' volumes.", "series_in_HSE06": {"hydrostatic_pressure": {"volume_change_%": [-1.5, 0.0, 1.5], "pressure_GPa": [1.12, 0.0, -1.04], "band_gap_eV": [1.413, 1.285, 1.158], "charge_0": {"change_in_formation_energy_meV": [-24, 0, 0], "mean_distance_from_Te_to_its_3_nearest_Ga_Å": [2.637, 2.65, 2.661], "mean_distance_from_an_empty_site_of_Ga_to_its_neighbours_Å": [2.252, 2.32, 2.379]}, "charge_-1": {"change_in_formation_energy_meV": [-34, 0, 17], "mean_distance_from_Te_to_its_3_nearest_Ga_Å": [2.633, 2.643, 2.653], "mean_distance_from_an_empty_site_of_Ga_to_its_neighbours_Å": [2.229, 2.27, 2.311]}, "charge_-2": {"change_in_formation_energy_meV": [-45, 0, 30], "mean_distance_from_Te_to_its_3_nearest_Ga_Å": [2.626, 2.637, 2.647], "mean_distance_from_an_empty_site_of_Ga_to_its_neighbours_Å": [2.175, 2.205, 2.238]}, "(0/-1)_above_the_valence_band_eV": [0.259, 0.268, 0.286], "(-1/-2)_above_the_valence_band_eV": [0.491, 0.502, 0.515]}, "biaxial_strain_on_(0 0 1)_unless_another_is_named": {"strain_%": [-2.0, -1.0, 0.0, 1.0, 2.0], "stress_GPa": [-2.67, -1.29, 0.0, 1.2, 2.32], "volume_change_per_unit_strain": 1.15, "band_gap_eV": [1.392, 1.342, 1.285, 1.114, 0.947], "rise_of_the_valence_top_beyond_its_mean_slope_meV": [82, 39, 0, 72, 141], "what_spin–orbit_coupling_would_add_to_that_rise_meV": [1, 1, 0, -29, -48], "charge_0": {"plane": ["(0 1 0)", "(0 1 0)", null, "(0 0 1)", "(0 0 1)"], "change_in_formation_energy_meV": [-138, -46, 0, -28, -76], "mean_distance_from_Te_to_its_3_nearest_Ga_Å": [2.639, 2.643, 2.65, 2.66, 2.669], "mean_distance_from_an_empty_site_of_Ga_to_its_neighbours_Å": [2.236, 2.271, 2.32, 2.365, 2.402]}, "charge_-1": {"plane": ["(0 0 1)", "(0 0 1)", null, "(0 1 0)", "(0 1 0)"], "change_in_formation_energy_meV": [-219, -80, 0, -71, -158], "mean_distance_from_Te_to_its_3_nearest_Ga_Å": [2.624, 2.633, 2.643, 2.649, 2.655], "mean_distance_from_an_empty_site_of_Ga_to_its_neighbours_Å": [2.183, 2.229, 2.27, 2.297, 2.327]}, "charge_-2": {"change_in_formation_energy_meV": [-255, -115, 0, -123, -256], "mean_distance_from_Te_to_its_3_nearest_Ga_Å": [2.621, 2.629, 2.637, 2.645, 2.653], "mean_distance_from_an_empty_site_of_Ga_to_its_neighbours_Å": [2.161, 2.183, 2.205, 2.23, 2.257]}, "(0/-1)_above_the_valence_band_eV": [0.188, 0.234, 0.268, 0.225, 0.186], "(-1/-2)_above_the_valence_band_eV": [0.466, 0.467, 0.502, 0.45, 0.404]}, "uniaxial_stress_along_[1 1 0]_unless_another_is_named": {"strain_%": [-1.0, 0.0, 1.0], "stress_GPa": [-1.25, 0.0, 1.19], "volume_change_per_unit_strain": 0.56, "band_gap_eV": [1.27, 1.285, 1.2], "rise_of_the_valence_top_beyond_its_mean_slope_meV": [59, 0, 34], "what_spin–orbit_coupling_would_add_to_that_rise_meV": [-24, 0, -7], "charge_0": {"direction": ["[1 0 -1]", null, "[1 1 0]"], "change_in_formation_energy_meV": [-34, 0, -28], "mean_distance_from_Te_to_its_3_nearest_Ga_Å": [2.642, 2.65, 2.653], "mean_distance_from_an_empty_site_of_Ga_to_its_neighbours_Å": [2.284, 2.32, 2.335]}, "charge_-1": {"direction": ["[1 -1 0]", null, "[1 0 -1]"], "change_in_formation_energy_meV": [-98, 0, -52], "mean_distance_from_Te_to_its_3_nearest_Ga_Å": [2.637, 2.643, 2.649], "mean_distance_from_an_empty_site_of_Ga_to_its_neighbours_Å": [2.244, 2.27, 2.283]}, "charge_-2": {"direction": ["[1 1 0]", null, "[1 -1 0]"], "change_in_formation_energy_meV": [-141, 0, -64], "mean_distance_from_Te_to_its_3_nearest_Ga_Å": [2.634, 2.637, 2.643], "mean_distance_from_an_empty_site_of_Ga_to_its_neighbours_Å": [2.195, 2.205, 2.218]}, "(0/-1)_above_the_valence_band_eV": [0.204, 0.268, 0.244], "(-1/-2)_above_the_valence_band_eV": [0.459, 0.502, 0.491]}}, "run_times": ["r²SCAN relaxation and search for lower states of the perfect supercell, in the DFT code (256 atoms): 281 s on 32 vCPUs (AMD EPYC).", "r²SCAN relaxation, in the DFT code, 4 runs (255 atoms): 454 to 814 s each on 32 vCPUs (AMD EPYC 9755, Intel Xeon 6975P-C, Intel Xeon Platinum 8488C).", "r²SCAN relaxation, in the DFT code (255 atoms): 574 s on 16 vCPUs (AMD EPYC 9755).", "HSE06 relaxation and search for lower states of the perfect supercell, in the DFT code (256 atoms): 90 s on one H200.", "HSE06 relaxation, in the DFT code, 2 runs (255 atoms): 47 to 50 s each on one H100.", "HSE06 relaxation and search for lower states, in the DFT code, 3 runs (255 atoms): 106 to 210 s each on one H100.", "HSE06 relaxations and searches for lower states under strain of the perfect supercell, in the DFT code, 6 runs (256 atoms): 169 to 315 s each on one H200.", "HSE06 relaxations and searches for lower states under strain, in the DFT code, 3 runs (255 atoms): 805 to 907 s each on one H100.", "DD-r²SCAN relaxation and search for lower states of the perfect supercell, in the DFT code (256 atoms): 122 s on one H200.", "DD-r²SCAN relaxation and search for lower states, in the DFT code, 3 runs (255 atoms): 127 to 203 s each on one H100.", "r²SCAN relaxation and search for lower states, in the DFT code, 3 runs (255 atoms): 550 to 1,962 s each on 32 vCPUs (AMD EPYC 9755)."]}